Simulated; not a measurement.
{"material": "I-42d CuInS₂(101) on Fm-3m BaO(100)", "family": "junctions of semiconductors and insulators", "design": {"substrate": "BaO", "film": "CuInS2", "fit": 1}, "method": "One abrupt interface between two stoichiometric slabs in vacuum, at 0 K, with the film strained to the substrate. Indices are on the axes of each space group's standard setting. Each crystal was relaxed beforehand in r²SCAN+rVV10 in VASP. The learned potential PET-MAD ranked its faces and endings, and with D3 chose the arrangement, and but for magnetic metals and some other magnets set the film's thinning and inner displacements and each slab's far face, which DFT holds as they are. r²SCAN+rVV10 in our DFT code (PAW, 480 eV, dipole correction) relaxed up to 6 Å on each side of the interface, and the same atoms of each slab alone, for up to three pairs of endings. The values are those of the pair with the highest work of separation less the cost of its two cuts, which is the potential's less what the bare slabs gain in DFT. Band edges are those of the unstrained bulk crystals in HSE06, plus any spin–orbit shift from r²SCAN in VASP, lined up by the atoms' potentials in each slab's middle, and followed to the interface along any field there.", "check_against_measurements": {"summary": "The valence offsets were compared with published measurements on 103 pairs, whatever face was measured, and the conduction offsets on 40, many of them derived from measured gaps. They were 0.91 and 0.93 eV off (root mean square). Half of the valence offsets were within 0.38 eV, but 19 missed by over 1 eV, and the worst by 3.9 eV. Sorted afterwards, those with a face that is said to be made neutral by a partly filled plane, or with a warning of a field, did no better than predicting no change, and those with a gap of over 6 eV were about 1.2 eV off. The work and the dipole are unchecked. About a fifth of the library was added after this comparison: most of its magnets, ordered alloys and semimetals, every crystal of over 24 atoms, and those with Pr, Nd or a noble gas.", "properties": {"valence offset": {"bar": "missed, with a mean error in a change of 0.92 eV, against a bar of 0.35 and 1.76 for predicting no change", "least_change_taken_as_resolved": "0.95 eV"}, "conduction offset": {"bar": "missed, with a mean error in a change of 0.70 eV, against a bar of 0.35 and 1.42 for predicting no change", "least_change_taken_as_resolved": "0.95 eV"}}}, "known_limit": "Our DFT code often warns that a k-mesh, which is shifted off Γ, lacks the crystal's symmetry. For 107 bulk crystals with that warning, the HSE06 gaps were within 0.1 eV of VASP's. Its effect on the slabs is untested.", "warnings": ["Nothing tests how far the two crystals would react in time, or whether this interface could be grown. Other faces, endings or oxygen contents can give very different values."], "substrate": {"formula": "BaO", "space_group": "Fm-3m", "lattice_lengths_A": [5.516, 5.516, 5.516], "face": "(100)", "cells_in_the_ending": 1, "outer_planes_before_relaxing": "BaO, BaO at 2.8 Å", "on_the_relaxed_bare_face": "each element's outermost atom lies at a depth of 0.0 Å for Ba and 0.1 Å for O", "hse06_gap_eV": 3.23, "r2scan_rvv10_gap_without_spin_orbit_coupling_eV": 2.27, "spin_orbit_coupling_included": true, "bare_ionisation_energy_eV": 4.07, "bare_electron_affinity_eV": 0.84}, "film": {"formula": "CuInS2", "space_group": "I-42d", "lattice_lengths_A": [5.497, 5.497, 11.102], "face": "(101)", "cells_in_the_ending": 1, "outer_planes_before_relaxing": "S, In at 0.8 Å, S at 1.4 Å, In at 2.0 Å", "on_the_relaxed_bare_face": "each element's outermost atom lies at a depth of 0.0 Å for S, 1.3 Å for In and 3.1 Å for Cu", "note": "The lattice lengths are the unstrained crystal's, and the bare levels the strained film's.", "hse06_gap_eV": 1.19, "r2scan_rvv10_gap_without_spin_orbit_coupling_eV": 0.36, "spin_orbit_coupling_included": true, "bare_ionisation_energy_eV": 5.99, "bare_electron_affinity_eV": 4.81}, "fit": "3 cells of CuInS₂(101) on 7 of BaO(100), with [010] along [001], in 106.5 Å² and 218 atoms; the film is strained by +3.9% and +0.4% in the plane and −1.9% along its normal", "values": {"valence_offset_eV": -0.24, "conduction_offset_eV": -2.28, "work_of_separation_J_per_m2": 0.55, "shortest_distance_across_A": 2.03, "interface_dipole_eV": 1.69, "alignment": "staggered (type II), with the lower conduction edge in CuInS₂ and the higher valence edge in BaO"}, "standard_errors": {}, "definitions": {"valence_offset_eV": "The film's valence edge less the substrate's.", "conduction_offset_eV": "The film's conduction edge less the substrate's.", "work_of_separation_J_per_m2": "The energy to part the interface into two relaxed slabs, with the film still strained.", "shortest_distance_across_A": "The shortest distance between an atom of the substrate and one of the film.", "interface_dipole_eV": "How far joining raises the film's levels against the substrate's, from where a common vacuum level puts them."}, "search": ["the learned potential PET-MAD, with D3's dispersion, relaxed 32 placings of 2 pairs of endings, and has a work of separation of 0.61 J/m² for this one", "BaO ends, before relaxing and in one cell of its face, in BaO, BaO at 2.8 Å", "CuInS₂ ends, before relaxing and in one cell of its face, in S, In at 0.8 Å, S at 1.4 Å, In at 2.0 Å"], "other_endings": ["in the same DFT with CuInS₂ ending in Cu, S at 0.6 Å, Cu at 1.2 Å, S at 1.7 Å, which ranks 0.09 J/m² behind: valence offset −0.46 eV, conduction offset −2.50 eV, dipole +1.34 eV and work of separation 0.46 J/m², with a bare ionisation energy of 5.88 eV for CuInS₂ and Cu–O nearest across (its joined cell's furthest atom, of Cu, moved 1.15 Å; less sure, for charge in r²SCAN's own bands)"], "bonding": "shortest distance across 2.03 Å (In–O, the film's atom first); contacts within 1.17 times their covalent radii and 0.7 Å of both atoms' shortest: In–O 0.9 per nm² at 2.03 Å, S–Ba 4.7 per nm² at 3.19–3.41 Å", "structure": {"cell_A": [[3.901, 3.901, 0.0], [-15.603, 11.702, 0.0], [0.0, 0.0, 56.0]], "symbols": "Ba O Ba O Ba O Ba O Ba O Ba O Ba O Ba O Ba O Ba O Ba O Ba O Ba O Ba O Ba O Ba O Ba O Ba O Ba O Ba O Ba O Ba O Ba O Ba O Ba O Ba O Ba O Ba O Ba O Ba O Ba O Ba O Ba O Ba O Ba O Ba O Ba O Ba O Ba O Ba O Ba O Ba O Ba O Ba O Ba O Ba O Ba O Ba O Ba O Cu S Cu S In S In S Cu S Cu S In S In S Cu S Cu S In S In S Cu S Cu S In S In S Cu S Cu S In S In S Cu S Cu S In S In S Cu S Cu S In S In S Cu S Cu S In S In S Cu S Cu S In S In S Cu S Cu S In S In S Cu S Cu S In S In S Cu S Cu S In S In S Cu S Cu S In S In S Cu S Cu S In S In S Cu S Cu S In S In S", "substrate_atoms": 98, "positions_from_the_learned_potential_A": [[-11.7, 15.6, 6.79], [-9.76, 13.64, 6.92], [-9.75, 13.66, 9.52], [3.89, 3.9, 9.46], [-11.7, 15.6, 12.3], [-9.75, 13.65, 12.3], [-9.75, 13.65, 15.05], [-11.7, 15.6, 15.05], [-11.7, 15.6, 17.81], [-9.75, 13.65, 17.81], [-9.74, 13.64, 20.57], [-0.06, 0.1, 20.61], [-11.63, 11.65, 23.37], [-9.68, 13.68, 23.15], [-7.8, 11.7, 6.79], [-5.86, 9.74, 6.92], [-5.85, 9.76, 9.52], [-7.81, 11.71, 9.46], [-7.8, 11.7, 12.3], [-5.85, 9.75, 12.3], [-5.85, 9.75, 15.05], [-7.8, 11.7, 15.05], [-7.8, 11.7, 17.81], [-5.85, 9.75, 17.81], [-5.85, 9.76, 20.6], [-7.82, 11.72, 20.55], [-7.82, 7.84, 23.52], [-5.82, 9.73, 23.19], [-11.7, 11.7, 6.79], [-9.76, 9.74, 6.92], [-9.75, 9.76, 9.52], [-11.71, 11.71, 9.46], [-11.7, 11.7, 12.3], [-9.75, 9.75, 12.3], [-9.75, 9.75, 15.05], [-11.7, 11.7, 15.05], [-11.7, 11.7, 17.81], [-9.75, 9.75, 17.81], [-9.72, 9.73, 20.55], [-11.67, 11.7, 20.59], [-7.75, 11.72, 23.31], [-9.74, 9.65, 23.08], [-3.9, 7.8, 6.79], [-1.96, 5.84, 6.92], [-1.95, 5.85, 9.52], [-3.91, 7.81, 9.46], [-3.9, 7.8, 12.3], [-1.95, 5.85, 12.3], [-1.95, 5.85, 15.05], [-3.9, 7.8, 15.05], [-3.9, 7.8, 17.81], [-1.95, 5.85, 17.81], [-1.96, 5.85, 20.64], [-3.88, 7.83, 20.6], [-4.03, 4.08, 23.55], [-1.98, 5.61, 23.15], [-7.8, 7.8, 6.79], [-5.86, 5.84, 6.92], [-5.85, 5.85, 9.52], [-7.81, 7.81, 9.46], [-7.8, 7.8, 12.3], [-5.85, 5.85, 12.3], [-5.85, 5.85, 15.05], [-7.8, 7.8, 15.05], [-7.8, 7.8, 17.81], [-5.85, 5.85, 17.81], [-5.87, 5.88, 20.57], [-7.78, 7.79, 20.55], [-3.96, 7.87, 23.32], [-5.79, 5.99, 23.12], [-0.0, 3.9, 6.79], [-13.66, 13.64, 6.92], [1.95, 1.95, 9.52], [-0.01, 3.9, 9.46], [0.0, 3.9, 12.3], [1.95, 1.95, 12.3], [1.95, 1.95, 15.05], [0.0, 3.9, 15.05], [0.0, 3.9, 17.81], [-13.65, 13.65, 17.81], [-13.65, 13.64, 20.63], [0.01, 3.91, 20.69], [-11.55, 15.37, 23.47], [-13.37, 13.62, 23.09], [-3.9, 3.9, 6.79], [-1.96, 1.94, 6.92], [-1.95, 1.95, 9.52], [-3.91, 3.9, 9.46], [-3.9, 3.9, 12.3], [-1.95, 1.95, 12.3], [-1.95, 1.95, 15.05], [-3.9, 3.9, 15.05], [-3.9, 3.9, 17.81], [-1.95, 1.95, 17.81], [-1.97, 1.95, 20.54], [-3.86, 3.82, 20.6], [-0.08, 3.92, 23.54], [-2.41, 1.88, 24.36], [-1.19, 5.08, 48.63], [0.86, 5.06, 49.21], [1.15, 3.26, 47.98], [-12.28, 14.05, 47.83], [-2.62, 2.53, 47.23], [-0.21, 2.3, 46.5], [-15.45, 11.6, 45.91], [-0.11, 5.98, 45.17], [0.23, 3.73, 44.73], [2.41, 3.23, 44.12], [-3.56, 3.64, 43.52], [-1.31, 3.25, 43.06], [-0.84, 0.9, 42.3], [-14.03, 12.3, 41.71], [-0.73, 4.68, 41.11], [1.62, 4.22, 40.35], [-13.6, 13.67, 39.9], [-2.3, 4.04, 39.29], [-1.77, 1.85, 38.69], [0.48, 1.46, 38.22], [-1.65, 5.61, 37.46], [0.77, 5.31, 36.87], [1.06, 2.89, 36.28], [-12.19, 14.13, 35.52], [-2.7, 2.78, 35.06], [-0.51, 2.25, 34.46], [0.03, 0.06, 33.85], [-0.32, 6.17, 33.39], [0.14, 3.82, 32.63], [2.56, 3.52, 32.04], [-3.65, 3.7, 31.45], [-1.3, 3.29, 30.66], [-0.98, 1.02, 30.2], [-14.35, 12.2, 29.64], [-0.87, 4.78, 28.91], [1.41, 4.57, 28.46], [1.81, 2.19, 27.88], [-2.16, 4.39, 27.03], [-1.91, 1.97, 26.34], [0.5, 1.72, 25.93], [-10.29, 14.19, 48.63], [-12.14, 10.26, 49.21], [-7.95, 12.36, 47.98], [-9.68, 7.55, 47.83], [-11.73, 11.63, 47.23], [-9.31, 11.4, 46.5], [-8.95, 9.0, 45.91], [-13.11, 11.18, 45.17], [-8.87, 12.83, 44.73], [-10.6, 8.43, 44.12], [-12.66, 12.74, 43.52], [-10.41, 12.35, 43.06], [-9.94, 10.0, 42.3], [-7.53, 9.7, 41.71], [-9.83, 13.79, 41.11], [-11.38, 9.42, 40.35], [-7.09, 11.07, 39.9], [-11.4, 13.14, 39.29], [-10.87, 10.95, 38.69], [-8.62, 10.56, 38.22], [-10.75, 14.71, 37.46], [-12.24, 10.51, 36.87], [-8.04, 11.99, 36.28], [-9.59, 7.63, 35.52], [-11.8, 11.88, 35.06], [-9.61, 11.35, 34.46], [-9.08, 9.16, 33.85], [-13.33, 11.37, 33.39], [-8.96, 12.92, 32.63], [-10.44, 8.72, 32.04], [-12.75, 12.8, 31.45], [-10.42, 12.35, 30.68], [-9.98, 10.11, 30.2], [-7.8, 9.57, 29.61], [-10.1, 13.86, 28.92], [-11.71, 9.58, 28.7], [-7.17, 11.19, 27.8], [-11.43, 13.64, 27.04], [-10.64, 11.4, 27.49], [-8.84, 10.6, 26.13], [-7.69, 7.68, 48.63], [-5.64, 7.66, 49.21], [-5.35, 5.86, 47.98], [-3.18, 4.95, 47.83], [-5.22, 9.03, 47.23], [-2.81, 8.8, 46.5], [-2.45, 6.4, 45.91], [-6.61, 8.58, 45.17], [-6.27, 6.33, 44.73], [-4.09, 5.83, 44.12], [-6.16, 10.14, 43.52], [-3.91, 9.75, 43.06], [-3.44, 7.4, 42.3], [-1.03, 7.1, 41.71], [-7.23, 7.29, 41.11], [-4.88, 6.82, 40.35], [-4.49, 4.57, 39.9], [-8.8, 6.64, 39.29], [-4.37, 8.35, 38.69], [-2.12, 7.96, 38.22], [-8.15, 8.21, 37.46], [-5.74, 7.91, 36.87], [-5.44, 5.49, 36.28], [-3.09, 5.03, 35.52], [-5.3, 9.28, 35.06], [-3.11, 8.75, 34.46], [-2.58, 6.56, 33.85], [-6.82, 8.77, 33.39], [-6.36, 6.42, 32.63], [-3.94, 6.12, 32.04], [-6.25, 10.2, 31.45], [-3.93, 9.75, 30.68], [-3.48, 7.5, 30.19], [-1.31, 6.98, 29.62], [-7.46, 7.33, 28.92], [-5.18, 6.94, 28.67], [-4.44, 4.64, 27.81], [-8.74, 7.1, 27.01], [-4.05, 8.75, 27.51], [-2.25, 7.97, 26.15]], "relaxed_positions_A": [[-11.7, 15.6, 6.79], [-9.76, 13.64, 6.92], [-9.75, 13.66, 9.52], [3.89, 3.9, 9.46], [-11.7, 15.6, 12.3], [-9.75, 13.65, 12.3], [-9.75, 13.65, 15.05], [-11.7, 15.6, 15.05], [-11.7, 15.6, 17.81], [-9.75, 13.65, 17.81], [-9.74, 13.65, 20.55], [-0.07, 0.09, 20.67], [-11.65, 11.67, 23.34], [-9.72, 13.67, 23.14], [-7.8, 11.7, 6.79], [-5.86, 9.74, 6.92], [-5.85, 9.76, 9.52], [-7.81, 11.71, 9.46], [-7.8, 11.7, 12.3], [-5.85, 9.75, 12.3], [-5.85, 9.75, 15.05], [-7.8, 11.7, 15.05], [-7.8, 11.7, 17.81], [-5.85, 9.75, 17.81], [-5.86, 9.76, 20.59], [-7.82, 11.72, 20.59], [-7.81, 7.83, 23.43], [-5.84, 9.72, 23.18], [-11.7, 11.7, 6.79], [-9.76, 9.74, 6.92], [-9.75, 9.76, 9.52], [-11.71, 11.71, 9.46], [-11.7, 11.7, 12.3], [-9.75, 9.75, 12.3], [-9.75, 9.75, 15.05], [-11.7, 11.7, 15.05], [-11.7, 11.7, 17.81], [-9.75, 9.75, 17.81], [-9.73, 9.74, 20.56], [-11.68, 11.69, 20.65], [-7.76, 11.73, 23.28], [-9.77, 9.69, 23.09], [-3.9, 7.8, 6.79], [-1.96, 5.84, 6.92], [-1.95, 5.85, 9.52], [-3.91, 7.81, 9.46], [-3.9, 7.8, 12.3], [-1.95, 5.85, 12.3], [-1.95, 5.85, 15.05], [-3.9, 7.8, 15.05], [-3.9, 7.8, 17.81], [-1.95, 5.85, 17.81], [-1.97, 5.85, 20.63], [-3.89, 7.82, 20.64], [-4.04, 4.04, 23.45], [-1.96, 5.68, 23.15], [-7.8, 7.8, 6.79], [-5.86, 5.84, 6.92], [-5.85, 5.85, 9.52], [-7.81, 7.81, 9.46], [-7.8, 7.8, 12.3], [-5.85, 5.85, 12.3], [-5.85, 5.85, 15.05], [-7.8, 7.8, 15.05], [-7.8, 7.8, 17.81], [-5.85, 5.85, 17.81], [-5.87, 5.88, 20.56], [-7.79, 7.79, 20.64], [-3.96, 7.85, 23.3], [-5.81, 5.95, 23.1], [-0.0, 3.9, 6.79], [-13.66, 13.64, 6.92], [1.95, 1.95, 9.52], [-0.01, 3.9, 9.46], [0.0, 3.9, 12.3], [1.95, 1.95, 12.3], [1.95, 1.95, 15.05], [0.0, 3.9, 15.05], [0.0, 3.9, 17.81], [-13.65, 13.65, 17.81], [-13.65, 13.65, 20.61], [-0.01, 3.89, 20.75], [-11.57, 15.4, 23.4], [-13.45, 13.67, 23.09], [-3.9, 3.9, 6.79], [-1.96, 1.94, 6.92], [-1.95, 1.95, 9.52], [-3.91, 3.9, 9.46], [-3.9, 3.9, 12.3], [-1.95, 1.95, 12.3], [-1.95, 1.95, 15.05], [-3.9, 3.9, 15.05], [-3.9, 3.9, 17.81], [-1.95, 1.95, 17.81], [-1.97, 1.94, 20.53], [-3.85, 3.81, 20.71], [-0.08, 3.91, 23.5], [-2.39, 1.88, 24.36], [-1.19, 5.11, 48.65], [0.86, 5.08, 49.24], [1.16, 3.28, 48.0], [-12.28, 14.07, 47.86], [-2.62, 2.55, 47.26], [-0.21, 2.32, 46.52], [-15.45, 11.62, 45.94], [-0.11, 6.0, 45.2], [0.23, 3.75, 44.76], [2.41, 3.25, 44.15], [-3.56, 3.66, 43.55], [-1.31, 3.27, 43.08], [-0.84, 0.92, 42.32], [-14.03, 12.32, 41.73], [-0.73, 4.71, 41.14], [1.62, 4.24, 40.38], [-13.6, 13.69, 39.92], [-2.3, 4.06, 39.32], [-1.77, 1.87, 38.71], [0.49, 1.48, 38.25], [-1.65, 5.63, 37.49], [0.77, 5.33, 36.9], [1.06, 2.91, 36.31], [-12.19, 14.15, 35.54], [-2.7, 2.8, 35.09], [-0.51, 2.27, 34.48], [0.03, 0.08, 33.88], [-0.32, 6.19, 33.42], [0.14, 3.84, 32.66], [2.56, 3.54, 32.07], [-3.64, 3.72, 31.47], [-1.3, 3.3, 30.7], [-0.98, 1.04, 30.2], [-14.35, 12.23, 29.68], [-0.86, 4.79, 28.95], [1.41, 4.58, 28.48], [1.8, 2.19, 27.89], [-2.13, 4.37, 27.08], [-1.89, 1.96, 26.33], [0.52, 1.68, 25.94], [-10.29, 14.21, 48.65], [-12.14, 10.29, 49.24], [-7.95, 12.38, 48.0], [-9.68, 7.57, 47.86], [-11.73, 11.65, 47.26], [-9.31, 11.42, 46.52], [-8.95, 9.02, 45.94], [-13.11, 11.2, 45.2], [-8.87, 12.85, 44.76], [-10.59, 8.45, 44.15], [-12.66, 12.76, 43.55], [-10.41, 12.37, 43.08], [-9.94, 10.02, 42.32], [-7.53, 9.72, 41.73], [-9.83, 13.81, 41.14], [-11.38, 9.45, 40.38], [-7.09, 11.09, 39.92], [-11.4, 13.16, 39.32], [-10.87, 10.97, 38.71], [-8.62, 10.58, 38.25], [-10.75, 14.73, 37.49], [-12.24, 10.53, 36.9], [-8.04, 12.02, 36.31], [-9.59, 7.65, 35.54], [-11.8, 11.9, 35.09], [-9.61, 11.37, 34.48], [-9.08, 9.18, 33.88], [-13.33, 11.39, 33.42], [-8.96, 12.94, 32.66], [-10.44, 8.74, 32.07], [-12.75, 12.82, 31.47], [-10.41, 12.37, 30.71], [-10.03, 10.1, 30.22], [-7.82, 9.61, 29.66], [-10.09, 13.93, 28.96], [-11.7, 9.57, 28.69], [-7.17, 11.17, 27.78], [-11.41, 13.64, 27.1], [-10.64, 11.39, 27.47], [-8.84, 10.55, 26.11], [-7.69, 7.71, 48.65], [-5.64, 7.69, 49.24], [-5.35, 5.88, 48.0], [-3.18, 4.97, 47.86], [-5.22, 9.05, 47.26], [-2.81, 8.82, 46.52], [-2.45, 6.42, 45.94], [-6.61, 8.6, 45.2], [-6.27, 6.35, 44.76], [-4.09, 5.85, 44.15], [-6.16, 10.16, 43.55], [-3.91, 9.77, 43.08], [-3.44, 7.42, 42.32], [-1.03, 7.12, 41.73], [-7.23, 7.31, 41.14], [-4.88, 6.84, 40.38], [-4.49, 4.59, 39.92], [-8.8, 6.66, 39.32], [-4.37, 8.37, 38.71], [-2.12, 7.98, 38.25], [-8.15, 8.23, 37.49], [-5.74, 7.93, 36.9], [-5.44, 5.51, 36.31], [-3.09, 5.05, 35.54], [-5.3, 9.3, 35.09], [-3.11, 8.77, 34.48], [-2.57, 6.58, 33.88], [-6.82, 8.79, 33.42], [-6.36, 6.44, 32.66], [-3.94, 6.14, 32.07], [-6.24, 10.22, 31.47], [-3.92, 9.76, 30.71], [-3.51, 7.49, 30.21], [-1.32, 7.0, 29.65], [-7.45, 7.4, 28.99], [-5.18, 6.93, 28.67], [-4.42, 4.62, 27.81], [-8.71, 7.08, 27.08], [-4.04, 8.72, 27.49], [-2.23, 7.95, 26.14]], "largest_force_eV_per_A": 0.019}, "run_times": ["structure search with the learned potential PET-MAD and D3 (218 atoms): 298 s on 16 vCPUs (AMD EPYC).", "r²SCAN+rVV10 potentials and edges of a bulk crystal in our DFT code, 2 runs (2 to 8 atoms): 4 to 5 s each on 16 vCPUs (AMD EPYC).", "HSE06 band edges of a bulk crystal in our DFT code, 2 runs (2 to 8 atoms): 5 to 9 s each on 16 vCPUs (AMD EPYC).", "r²SCAN+rVV10 relaxation of a slab in our DFT code, 2 runs (218 atoms): 1,062 to 1,360 s each on 60 vCPUs (Intel Xeon).", "r²SCAN+rVV10 single point of a slab in our DFT code, 2 runs (218 atoms): 288 to 299 s each on 60 vCPUs (AMD EPYC).", "r²SCAN+rVV10 relaxation of a slab in our DFT code, 3 runs (98 to 120 atoms): 143 to 288 s each on 16 vCPUs (AMD EPYC).", "r²SCAN+rVV10 single point of a slab in our DFT code, 3 runs (98 to 120 atoms): 84 to 158 s each on 16 vCPUs (AMD EPYC)."]}